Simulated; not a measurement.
{"material": "TiGe2", "structure_type": "space group Fddd", "space_group": "Fddd (70)", "method": "Plane-wave PAW DFT, on a perfect, fully ordered crystal. r²SCAN, PBEsol and RPBE each relaxed it at 0 K within its space group, and searched its primitive cell for a lower electronic or magnetic state. Each keeps its own lattice. The main method is r²SCAN, whose lattice and moments any further method takes, with no such search. Spin–orbit coupling is left out unless it's named. The values are thermal means at 295 K over the interpolated bands' Fermi surface, of both spins. ρλ is the resistivity times the mean free path if every state has the same path, and at equal specularity and reflection a lower one usually means that walls and grain boundaries cost less. Its mean is that of the mean conductivity. The ballistic conductance is per area of the named plane. Sheets are counted in the double-zone scheme where the space group sticks bands together. A separate HSE06 run did search for a lower state, and the doubts give its result. These values have no lab check of their own.", "conventional_cell_by_method": {"r²SCAN": {"a_A": 5.0338, "b_A": 8.6211, "c_A": 8.747}, "PBEsol": {"a_A": 4.9954, "b_A": 8.5295, "c_A": 8.7288}, "RPBE": {"a_A": 5.1169, "b_A": 8.742, "c_A": 8.8846}}, "primitive_cell_in_r²SCAN": {"vectors_A": [[0.0, 4.3106, 4.3735], [2.5169, 0.0, 4.3735], [2.5169, 4.3106, 0.0]], "fractional_sites": [["Ti", 0.75, 0.75, 0.75], ["Ti", 0.5, 0.5, 0.5], ["Ge", 0.0818, 0.4182, 0.0818], ["Ge", 0.4182, 0.0818, 0.4182], ["Ge", 0.1682, 0.8318, 0.1682], ["Ge", 0.8318, 0.1682, 0.8318]]}, "by_method": {"r²SCAN": {"rho_lambda_1e-16_ohm_m2": {"along a": 12.8, "along b": 14.8, "along c": 15.4, "mean": 14.2}, "ballistic_conductance_1e15_S_m2": {"(001)": 0.474, "(100)": 0.574, "(010)": 0.496, "(110)": 0.554, "(101)": 0.543, "(011)": 0.526, "(111)": 0.539, "mean over all planes": 0.527}, "area_of_both_spins_per_A2": 21.5, "mean_speed_1e5_m_s": 7.33, "states_per_eV_and_atom": 0.325}, "PBEsol": {"rho_lambda_1e-16_ohm_m2": {"along a": 12.5, "along b": 14.3, "along c": 15.2, "mean": 13.9}, "ballistic_conductance_1e15_S_m2": {"(001)": 0.481, "(100)": 0.588, "(010)": 0.514, "(110)": 0.567, "(101)": 0.557, "(011)": 0.54, "(111)": 0.553, "mean over all planes": 0.54}, "area_of_both_spins_per_A2": 22.0, "mean_speed_1e5_m_s": 6.8, "states_per_eV_and_atom": 0.355}, "RPBE": {"rho_lambda_1e-16_ohm_m2": {"along a": 13.0, "along b": 15.1, "along c": 15.6, "mean": 14.5}, "ballistic_conductance_1e15_S_m2": {"(001)": 0.469, "(100)": 0.563, "(010)": 0.487, "(110)": 0.543, "(101)": 0.533, "(011)": 0.518, "(111)": 0.53, "mean over all planes": 0.518}, "area_of_both_spins_per_A2": 21.1, "mean_speed_1e5_m_s": 6.55, "states_per_eV_and_atom": 0.375}, "r²SCAN with spin–orbit coupling": {"rho_lambda_1e-16_ohm_m2": {"along a": 12.8, "along b": 14.9, "along c": 15.4, "mean": 14.3}, "ballistic_conductance_1e15_S_m2": {"(001)": 0.473, "(100)": 0.573, "(010)": 0.494, "(110)": 0.552, "(101)": 0.542, "(011)": 0.526, "(111)": 0.538, "mean over all planes": 0.526}, "area_of_both_spins_per_A2": 21.4, "mean_speed_1e5_m_s": 7.32, "states_per_eV_and_atom": 0.325}, "LAK": {"rho_lambda_1e-16_ohm_m2": {"along a": 12.6, "along b": 14.6, "along c": 15.4, "mean": 14.1}, "ballistic_conductance_1e15_S_m2": {"(001)": 0.475, "(100)": 0.58, "(010)": 0.502, "(110)": 0.56, "(101)": 0.549, "(011)": 0.532, "(111)": 0.545, "mean over all planes": 0.532}, "area_of_both_spins_per_A2": 21.7, "mean_speed_1e5_m_s": 7.55, "states_per_eV_and_atom": 0.321}, "TASK": {"rho_lambda_1e-16_ohm_m2": {"along a": 12.8, "along b": 15.1, "along c": 15.4, "mean": 14.3}, "ballistic_conductance_1e15_S_m2": {"(001)": 0.473, "(100)": 0.572, "(010)": 0.49, "(110)": 0.551, "(101)": 0.54, "(011)": 0.522, "(111)": 0.536, "mean over all planes": 0.524}, "area_of_both_spins_per_A2": 21.3, "mean_speed_1e5_m_s": 7.9, "states_per_eV_and_atom": 0.298}, "HSE06": {"rho_lambda_1e-16_ohm_m2": {"along a": 13.4, "along b": 15.3, "along c": 15.4, "mean": 14.6}, "ballistic_conductance_1e15_S_m2": {"(001)": 0.47, "(100)": 0.553, "(010)": 0.479, "(110)": 0.534, "(101)": 0.526, "(011)": 0.517, "(111)": 0.523, "mean over all planes": 0.513}, "area_of_both_spins_per_A2": 20.9, "mean_speed_1e5_m_s": 8.85, "states_per_eV_and_atom": 0.253}}, "mean_rho_lambda": {"range_across_methods_as_percent_of_their_mean": 5.1, "over_copper's_in_the_same_functional": {"r²SCAN": 2.17, "PBEsol": 2.13, "RPBE": 2.09, "r²SCAN with spin–orbit coupling": 2.17, "LAK": 2.14, "TASK": 2.18, "HSE06": 2.22}}, "sheets_in_r²SCAN_at_0_K_with_at_least_1_percent_of_the_area": [{"copies": 1, "form": "open", "percent_of_the_area": 47.0, "mean_speed_1e5_m_s": 7.06}, {"copies": 1, "form": "closed, around electrons", "percent_of_the_area": 37.0, "mean_speed_1e5_m_s": 8.84}, {"copies": 2, "form": "closed, around holes", "percent_of_the_area": 16.0, "mean_speed_1e5_m_s": 4.62}], "percent_of_the_projected_states_within_0.1_eV_of_the_Fermi_level_in_r²SCAN": {"Ti p": 1, "Ti d": 70, "Ge s": 3, "Ge p": 25, "Ge d": 2}, "notes_on_the_results": {"doubts": ["In HSE06 the program warned of a possible lower state, with a gap or unpaired spins, though true metals can get that warning too. A search of the primitive cell found none."]}, "run_times": ["r²SCAN relaxation of the crystal, with a search for lower electronic states, in the DFT code (6 atoms): 149 s on 32 vCPUs (AMD EPYC 9755).", "PBEsol relaxation of the crystal, with a search for lower electronic states, in the DFT code (6 atoms): 165 s on 32 vCPUs (Intel Xeon).", "RPBE relaxation of the crystal, with a search for lower electronic states, in the DFT code (6 atoms): 65 s on 32 vCPUs (AMD EPYC).", "r²SCAN Fermi surface, in the DFT code (6 atoms): 32 s on 16 vCPUs (Intel Xeon).", "PBEsol Fermi surface, in the DFT code (6 atoms): 20 s on 16 vCPUs (Intel Xeon 6975P-C).", "RPBE Fermi surface, in the DFT code (6 atoms): 15 s on 16 vCPUs (AMD EPYC).", "r²SCAN with spin–orbit coupling Fermi surface, in the DFT code (6 atoms): 77 s on 16 vCPUs (Intel Xeon).", "LAK Fermi surface, in the DFT code (6 atoms): 46 s on 16 vCPUs (AMD EPYC 9755).", "TASK Fermi surface, in the DFT code (6 atoms): 34 s on 16 vCPUs (Intel Xeon 6975P-C).", "HSE06 Fermi surface, in the DFT code (6 atoms): 75 s on 16 vCPUs (Intel Xeon).", "HSE06 Fermi surface after a search for lower electronic states, in the DFT code (6 atoms): 416 s on 16 vCPUs (Intel Xeon 6975P-C)."]}